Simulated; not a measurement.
{"material": "Fd-3m C(100) on Pa-3 MgSe₂(100)", "family": "junctions of semiconductors and insulators", "design": {"substrate": "MgSe2", "film": "C", "fit": 1}, "method": "One abrupt interface between two stoichiometric slabs in vacuum, at 0 K, with the film strained to the substrate. Indices are on the axes of each space group's standard setting. Each crystal was relaxed beforehand in r²SCAN+rVV10 in VASP. The learned potential PET-MAD ranked its faces and endings, and with D3 chose the arrangement, and but for magnetic metals and some other magnets set the film's thinning and inner displacements and each slab's far face, which DFT holds as they are. r²SCAN+rVV10 in our DFT code (PAW, 480 eV, dipole correction) relaxed up to 6 Å on each side of the interface, and the same atoms of each slab alone, for up to three pairs of endings. The values are those of the pair with the highest work of separation less the cost of its two cuts, which is the potential's less what the bare slabs gain in DFT. A bare slab of diamond, Si, Ge or SiC is then run again, as a single point, from parallel and opposed spins on its atoms that lack a fourth neighbour. If that lowers it by over 0.02 J/m², the joined cell is run from the same start. The bare slab is also started with 2 µB on any atom that has only two neighbours, and relaxed from that. A cell that spin lowers by over 0.005 J/m², and leaves with a force of over 0.3 eV/Å, is relaxed again with it, and each cell's lowest state counts. That is done for the first pair of endings, and for any other that trails it by less than the first's bare slabs gain plus 0.15 J/m², and their ranking then counts each joined cell's gain too. Band edges are those of the unstrained bulk crystals in HSE06, plus any spin–orbit shift, lined up by the atoms' potentials in each slab's middle, and followed to the interface along any field there. The spin–orbit shifts of MgSe₂ are from r²SCAN in VASP.", "check_against_measurements": {"summary": "The valence offsets were compared with published measurements on 103 pairs, whatever face was measured, and the conduction offsets on 40, many of them derived from measured gaps. They were 0.91 and 0.93 eV off (root mean square). Half of the valence offsets were within 0.38 eV, but 19 missed by over 1 eV, and the worst by 3.9 eV. Sorted afterwards, those with a face that is said to be made neutral by a partly filled plane, or with a warning of a field, did no better than predicting no change, and those with a gap of over 6 eV were about 1.2 eV off. The work and the dipole are unchecked. About a fifth of the library was added after this comparison: most of its magnets, ordered alloys and semimetals, every crystal of over 24 atoms, and those with Pr, Nd or a noble gas.", "properties": {"valence offset": {"bar": "missed, with a mean error in a change of 0.92 eV, against a bar of 0.35 and 1.76 for predicting no change", "least_change_taken_as_resolved": "0.95 eV"}, "conduction offset": {"bar": "missed, with a mean error in a change of 0.70 eV, against a bar of 0.35 and 1.42 for predicting no change", "least_change_taken_as_resolved": "0.95 eV"}}}, "known_limit": "Our DFT code often warns that a k-mesh, which is shifted off Γ, lacks the crystal's symmetry. For 107 bulk crystals with that warning, the HSE06 gaps were within 0.1 eV of VASP's. Its effect on the slabs is untested.", "warnings": ["Nothing tests how far the two crystals would react in time, or whether this interface could be grown. Other faces, endings or oxygen contents can give very different values."], "caution": "Some of these results are doubtful; see the notes after them.", "substrate": {"formula": "MgSe2", "space_group": "Pa-3", "lattice_lengths_A": [6.441, 6.441, 6.441], "face": "(100)", "cells_in_the_ending": 1, "outer_planes_before_relaxing": "Se₂, Mg₂ at 0.7 Å, Se₂ at 1.4 Å", "on_the_relaxed_bare_face": "each element's outermost atom lies at a depth of 0.0 Å for Se and 0.9 Å for Mg", "hse06_gap_eV": 2.62, "r2scan_rvv10_gap_without_spin_orbit_coupling_eV": 2.09, "spin_orbit_coupling_included": true, "bare_ionisation_energy_eV": 5.95, "bare_electron_affinity_eV": 3.33}, "film": {"formula": "C", "space_group": "Fd-3m", "lattice_lengths_A": [3.559, 3.559, 3.559], "face": "(100)", "cells_in_the_ending": 1, "outer_planes_before_relaxing": "C, C at 0.9 Å, C at 1.8 Å, C at 2.7 Å", "note": "The lattice lengths are the unstrained crystal's, and the bare levels the strained film's.", "hse06_gap_eV": 5.3, "r2scan_rvv10_gap_without_spin_orbit_coupling_eV": 4.34, "spin_orbit_coupling_included": false, "bare_ionisation_energy_eV": 6.44, "bare_electron_affinity_eV": 1.13}, "fit": "13 cells of C(100) on 2 of MgSe₂(100), with [05-1] along [011], in 83.0 Å² and 306 atoms; the film is strained by +0.4% and +0.4% in the plane and +0.0% along its normal", "values": {"valence_offset_eV": -0.43, "conduction_offset_eV": 2.25, "work_of_separation_J_per_m2": null, "shortest_distance_across_A": 1.96, "interface_dipole_eV": 0.06, "alignment": "straddling (type I), with the lower conduction edge in MgSe₂ and the higher valence edge in MgSe₂"}, "standard_errors": {}, "definitions": {"valence_offset_eV": "The film's valence edge less the substrate's.", "conduction_offset_eV": "The film's conduction edge less the substrate's.", "work_of_separation_J_per_m2": "The energy to part the interface into two relaxed slabs, with the film still strained.", "shortest_distance_across_A": "The shortest distance between an atom of the substrate and one of the film.", "interface_dipole_eV": "How far joining raises the film's levels against the substrate's, from where a common vacuum level puts them."}, "search": ["MgSe₂ ends, before relaxing and in one cell of its face, in Se₂, Mg₂ at 0.7 Å, Se₂ at 1.4 Å", "C ends, before relaxing and in one cell of its face, in C, C at 0.9 Å, C at 1.8 Å, C at 2.7 Å", "the far face of C, away from the interface, is capped with hydrogen, which the count of atoms includes"], "other_endings": [], "bonding": "shortest distance across 1.96 Å (C–Se, the film's atom first); contacts within 1.17 times their covalent radii and 0.7 Å of both atoms' shortest: C–Se 6.0 per nm² at 1.96–2.07 Å, C–Mg 3.6 per nm² at 2.22–2.31 Å", "structure": {"cell_A": [[6.441, 6.441, 0.0], [-6.441, 6.441, 0.0], [0.0, 0.0, 48.0]], "symbols": "Se Se Mg Mg Se Se Se Se Mg Mg Se Se Se Se Mg Mg Se Se Se Se Mg Mg Se Se Se Se Mg Mg Se Se Se Se Mg Mg Se Se Se Se Mg Mg Se Se Se Se Mg Mg Se Se Se Se Mg Mg Se Se Se Se Mg Mg Se Se Se Se Mg Mg Se Se Se Se Mg Mg Se Se C C C C C C C C C C C C C C C C H H C C C C C C C C C C C C C C C C H H C C C C C C C C C C C C C C C C H H C C C C C C C C C C C C C C C C H H C C C C C C C C C C C C C C C C H H C C C C C C C C C C C C C C C C H H C C C C C C C C C C C C C C C C H H C C C C C C C C C C C C C C C C H H C C C C C C C C C C C C C C C C H H C C C C C C C C C C C C C C C C H H C C C C C C C C C C C C C C C C H H C C C C C C C C C C C C C C C C H H C C C C C C C C C C C C C C C C H H", "substrate_atoms": 72, "positions_from_the_learned_potential_A": [[3.93, 4.03, 7.28], [-0.71, 7.25, 7.29], [-0.12, 3.25, 8.21], [-3.1, 6.47, 8.21], [2.53, 2.61, 8.6], [0.69, 5.83, 8.61], [3.93, 5.73, 10.64], [-0.71, 8.95, 10.64], [-6.41, 6.42, 11.23], [3.18, 3.2, 11.23], [-3.91, 7.13, 11.96], [0.69, 3.91, 11.96], [3.91, 3.91, 13.81], [-0.69, 7.13, 13.81], [0.0, 3.22, 14.49], [-3.22, 6.44, 14.49], [2.53, 2.53, 15.18], [0.69, 5.76, 15.18], [3.91, 5.76, 17.03], [-0.69, 8.98, 17.03], [0.0, 0.0, 17.71], [3.22, 3.22, 17.71], [-3.91, 7.13, 18.4], [0.69, 3.91, 18.4], [-2.55, 10.32, 20.25], [-0.69, 7.13, 20.24], [-0.08, 3.27, 20.95], [-3.2, 6.38, 21.0], [2.45, 2.48, 21.54], [0.73, 5.76, 21.58], [3.76, 5.5, 23.39], [-0.75, 8.68, 23.11], [5.83, 6.74, 24.15], [-3.05, 9.14, 24.09], [-4.67, 7.18, 25.09], [1.01, 4.02, 24.54], [-2.51, 4.03, 7.28], [-0.71, 0.81, 7.29], [-0.12, 9.69, 8.21], [3.34, 6.47, 8.21], [2.53, 9.05, 8.6], [-5.75, 5.83, 8.61], [-2.51, 5.73, 10.64], [-0.71, 2.51, 10.64], [0.03, 6.42, 11.23], [3.18, 9.64, 11.23], [2.53, 7.13, 11.96], [0.69, 10.35, 11.96], [-2.53, 3.91, 13.81], [-0.69, 0.69, 13.81], [-0.0, 9.66, 14.49], [3.22, 6.44, 14.49], [2.53, 8.98, 15.18], [-5.76, 5.76, 15.18], [-2.53, 5.76, 17.03], [-0.69, 2.53, 17.03], [0.0, 6.44, 17.71], [-3.22, 3.22, 17.71], [2.53, 7.13, 18.4], [0.69, 10.35, 18.4], [-2.56, 3.9, 20.2], [5.72, 7.13, 20.29], [0.07, 9.73, 20.84], [3.2, 6.46, 20.9], [2.54, 9.01, 21.65], [-5.79, 5.82, 21.74], [-2.51, 5.8, 23.41], [-0.85, 2.86, 23.67], [-0.03, 6.44, 24.23], [-3.73, 3.99, 24.7], [2.81, 7.47, 24.57], [0.06, 9.93, 24.87], [5.6, 6.49, 39.7], [-6.01, 6.59, 38.87], [0.18, 1.39, 37.97], [-1.06, 1.14, 37.09], [5.63, 6.34, 36.2], [-6.02, 6.59, 35.31], [0.18, 1.39, 34.42], [-1.06, 1.14, 33.54], [5.63, 6.34, 32.65], [-6.02, 6.59, 31.76], [0.18, 1.39, 30.87], [-1.06, 1.14, 29.99], [5.63, 6.34, 29.1], [-5.95, 6.6, 28.24], [0.17, 1.38, 27.35], [5.48, 7.07, 26.59], [5.68, 6.1, 40.72], [5.4, 7.48, 39.95], [1.14, 3.02, 39.7], [2.41, 3.12, 38.87], [2.16, 4.36, 37.97], [0.92, 4.12, 37.09], [1.17, 2.88, 36.2], [2.41, 3.12, 35.31], [2.16, 4.36, 34.42], [0.92, 4.12, 33.54], [1.17, 2.88, 32.65], [2.41, 3.12, 31.76], [2.16, 4.36, 30.87], [0.92, 4.12, 29.99], [1.15, 2.88, 29.12], [2.39, 3.12, 28.3], [2.17, 4.26, 27.27], [1.0, 3.58, 26.47], [1.22, 2.63, 40.72], [0.94, 4.01, 39.95], [-1.34, 2.53, 39.7], [-0.07, 2.62, 38.87], [-0.32, 3.87, 37.97], [-1.56, 3.62, 37.09], [-1.31, 2.38, 36.2], [-0.07, 2.63, 35.31], [-0.32, 3.87, 34.42], [-1.56, 3.62, 33.54], [-1.31, 2.38, 32.65], [-0.07, 2.63, 31.76], [-0.32, 3.87, 30.87], [-1.56, 3.64, 29.99], [-1.31, 2.39, 29.13], [-0.14, 2.61, 28.23], [-0.3, 3.85, 27.28], [-1.65, 4.14, 26.63], [-1.25, 2.14, 40.72], [-1.54, 3.52, 39.95], [3.12, 6.0, 39.7], [4.39, 6.09, 38.87], [4.14, 7.33, 37.97], [2.9, 7.09, 37.09], [3.15, 5.85, 36.2], [4.39, 6.1, 35.31], [4.14, 7.34, 34.42], [2.9, 7.09, 33.54], [3.15, 5.85, 32.65], [4.39, 6.1, 31.76], [4.14, 7.34, 30.87], [2.89, 7.09, 29.98], [3.12, 5.84, 29.08], [4.3, 6.08, 28.22], [4.14, 7.33, 27.31], [2.82, 7.55, 26.53], [3.21, 5.61, 40.72], [2.92, 6.98, 39.95], [0.65, 5.5, 39.7], [1.91, 5.6, 38.87], [1.67, 6.84, 37.97], [0.43, 6.59, 37.09], [0.67, 5.35, 36.2], [1.91, 5.6, 35.31], [1.66, 6.84, 34.42], [0.43, 6.59, 33.54], [0.67, 5.35, 32.65], [1.91, 5.6, 31.76], [1.66, 6.84, 30.87], [0.42, 6.59, 29.98], [0.71, 5.35, 29.08], [1.91, 5.6, 28.1], [1.62, 6.92, 27.25], [0.31, 7.05, 26.39], [0.73, 5.11, 40.72], [0.44, 6.49, 39.95], [-1.83, 5.01, 39.7], [-0.56, 5.1, 38.87], [-0.81, 6.34, 37.97], [-2.05, 6.1, 37.09], [-1.8, 4.86, 36.2], [-0.57, 5.11, 35.31], [-0.81, 6.34, 34.42], [-2.05, 6.1, 33.54], [-1.8, 4.86, 32.65], [-0.57, 5.11, 31.76], [-0.81, 6.34, 30.87], [-2.06, 6.1, 29.96], [-1.8, 4.86, 29.07], [-0.45, 5.12, 28.2], [-0.79, 6.35, 27.25], [-1.93, 5.52, 26.63], [-1.75, 4.62, 40.72], [-2.03, 5.99, 39.95], [-4.31, 4.51, 39.7], [-3.04, 4.61, 38.87], [-3.29, 5.85, 37.97], [-4.53, 5.6, 37.09], [-4.28, 4.36, 36.2], [-3.04, 4.61, 35.31], [-3.29, 5.85, 34.42], [-4.53, 5.6, 33.54], [-4.28, 4.36, 32.65], [-3.04, 4.61, 31.76], [-3.29, 5.85, 30.87], [-4.53, 5.6, 29.98], [-4.3, 4.36, 29.08], [-3.12, 4.58, 28.22], [-3.3, 5.8, 27.23], [-4.49, 5.58, 26.32], [2.21, 10.56, 40.72], [-4.51, 5.5, 39.95], [2.63, 8.47, 39.7], [3.9, 8.57, 38.87], [-2.79, 3.37, 37.97], [2.41, 9.57, 37.09], [2.66, 8.33, 36.2], [3.89, 8.57, 35.31], [-2.79, 3.37, 34.42], [2.41, 9.57, 33.54], [2.66, 8.33, 32.65], [3.89, 8.57, 31.76], [-2.79, 3.37, 30.87], [2.4, 9.57, 29.98], [2.66, 8.33, 29.1], [3.97, 8.58, 28.23], [-2.79, 3.35, 27.31], [2.53, 9.12, 26.52], [2.71, 8.08, 40.72], [2.43, 9.46, 39.95], [0.15, 7.98, 39.7], [1.42, 8.07, 38.87], [1.17, 9.32, 37.97], [-0.07, 9.07, 37.09], [0.18, 7.83, 36.2], [1.42, 8.08, 35.31], [1.17, 9.32, 34.42], [-0.07, 9.07, 33.54], [0.18, 7.83, 32.65], [1.42, 8.08, 31.76], [1.17, 9.32, 30.87], [-0.07, 9.07, 29.98], [0.15, 7.82, 29.09], [1.41, 8.07, 28.28], [1.21, 9.22, 27.3], [0.02, 8.66, 26.49], [0.23, 7.59, 40.72], [-0.05, 8.97, 39.95], [-2.33, 7.48, 39.7], [-1.06, 7.58, 38.87], [-1.31, 8.82, 37.97], [-2.55, 8.57, 37.09], [-2.3, 7.34, 36.2], [-1.06, 7.58, 35.31], [-1.31, 8.82, 34.42], [-2.55, 8.57, 33.54], [-2.3, 7.34, 32.65], [-1.06, 7.58, 31.76], [-1.31, 8.82, 30.87], [-2.54, 8.58, 29.98], [-2.32, 7.33, 29.08], [-1.14, 7.56, 28.18], [-1.31, 8.84, 27.28], [-2.65, 9.09, 26.54], [-2.24, 7.09, 40.72], [-2.53, 8.47, 39.95], [-4.8, 6.99, 39.7], [-3.54, 7.08, 38.87], [-3.78, 8.32, 37.97], [1.42, 1.64, 37.09], [-4.78, 6.84, 36.2], [-3.54, 7.09, 35.31], [-3.79, 8.33, 34.42], [1.42, 1.64, 33.54], [-4.78, 6.84, 32.65], [-3.54, 7.09, 31.76], [-3.79, 8.33, 30.87], [1.42, 1.64, 29.99], [-4.75, 6.84, 29.09], [-3.51, 7.1, 28.15], [-3.8, 8.42, 27.34], [1.32, 1.98, 26.57], [-4.72, 6.6, 40.72], [1.43, 1.53, 39.95], [-0.35, 10.46, 39.7], [0.92, 10.55, 38.87], [0.67, 11.79, 37.97], [-0.56, 11.55, 37.09], [-0.32, 10.31, 36.2], [0.92, 10.56, 35.31], [0.67, 11.8, 34.42], [-0.57, 11.55, 33.54], [-0.32, 10.31, 32.65], [0.92, 10.56, 31.76], [0.67, 11.8, 30.87], [-0.55, 11.54, 29.97], [-0.28, 10.31, 29.07], [0.93, 10.54, 28.12], [0.71, 11.87, 27.24], [-0.67, 12.11, 26.6], [-0.26, 10.07, 40.72], [-0.55, 11.44, 39.95], [-2.82, 9.96, 39.7], [-1.55, 10.06, 38.87], [4.64, 4.86, 37.97], [3.4, 4.61, 37.09], [-2.79, 9.81, 36.2], [-1.56, 10.06, 35.31], [4.64, 4.86, 34.42], [3.4, 4.61, 33.54], [-2.79, 9.81, 32.65], [-1.56, 10.06, 31.76], [4.64, 4.86, 30.87], [3.39, 4.61, 29.98], [-2.78, 9.83, 29.11], [-1.46, 10.08, 28.21], [4.63, 4.87, 27.29], [3.52, 4.07, 26.61], [-2.74, 9.57, 40.72], [3.42, 4.51, 39.95]], "relaxed_positions_A": [[3.93, 4.03, 7.28], [-0.71, 7.25, 7.29], [-0.12, 3.25, 8.21], [-3.1, 6.47, 8.21], [2.53, 2.61, 8.6], [0.69, 5.83, 8.61], [3.93, 5.73, 10.64], [-0.71, 8.95, 10.64], [-6.41, 6.42, 11.23], [3.18, 3.2, 11.23], [-3.91, 7.13, 11.96], [0.69, 3.91, 11.96], [3.91, 3.91, 13.81], [-0.69, 7.13, 13.81], [0.0, 3.22, 14.49], [-3.22, 6.44, 14.49], [2.53, 2.53, 15.18], [0.69, 5.76, 15.18], [3.91, 5.76, 17.03], [-0.69, 8.98, 17.03], [0.0, 0.0, 17.71], [3.22, 3.22, 17.71], [-3.91, 7.13, 18.4], [0.69, 3.91, 18.4], [-2.57, 10.33, 20.26], [-0.7, 7.1, 20.25], [-0.09, 3.26, 20.97], [-3.2, 6.37, 20.98], [2.44, 2.48, 21.54], [0.7, 5.77, 21.63], [3.82, 5.6, 23.48], [-0.84, 8.72, 23.23], [6.05, 6.68, 24.02], [-3.13, 9.45, 24.01], [-4.54, 7.25, 25.12], [0.97, 4.09, 24.61], [-2.51, 4.03, 7.28], [-0.71, 0.81, 7.29], [-0.12, 9.69, 8.21], [3.34, 6.47, 8.21], [2.53, 9.05, 8.6], [-5.75, 5.83, 8.61], [-2.51, 5.73, 10.64], [-0.71, 2.51, 10.64], [0.03, 6.42, 11.23], [3.18, 9.64, 11.23], [2.53, 7.13, 11.96], [0.69, 10.35, 11.96], [-2.53, 3.91, 13.81], [-0.69, 0.69, 13.81], [0.0, 9.66, 14.49], [3.22, 6.44, 14.49], [2.53, 8.98, 15.18], [-5.76, 5.76, 15.18], [-2.53, 5.76, 17.03], [-0.69, 2.53, 17.03], [0.0, 6.44, 17.71], [-3.22, 3.22, 17.71], [2.53, 7.13, 18.4], [0.69, 10.35, 18.4], [-2.57, 3.87, 20.22], [5.72, 7.13, 20.31], [0.04, 9.66, 20.86], [3.18, 6.45, 20.92], [2.52, 8.99, 21.65], [-5.77, 5.76, 21.69], [-2.54, 5.79, 23.41], [-0.84, 2.8, 23.78], [-0.08, 6.49, 24.31], [-3.69, 4.09, 24.84], [2.84, 7.58, 24.61], [0.1, 9.98, 24.93], [5.64, 6.53, 39.77], [-5.97, 6.63, 38.94], [0.22, 1.43, 38.04], [-1.02, 1.18, 37.16], [5.67, 6.38, 36.27], [-5.98, 6.63, 35.39], [0.22, 1.43, 34.5], [-1.02, 1.18, 33.61], [5.67, 6.38, 32.72], [-5.98, 6.63, 31.83], [0.22, 1.43, 30.94], [-1.02, 1.18, 30.06], [5.67, 6.38, 29.16], [-5.91, 6.65, 28.31], [0.22, 1.42, 27.4], [5.52, 7.11, 26.67], [5.72, 6.14, 40.79], [5.44, 7.52, 40.02], [1.18, 3.06, 39.77], [2.45, 3.16, 38.94], [2.2, 4.4, 38.04], [0.96, 4.15, 37.16], [1.21, 2.91, 36.27], [2.45, 3.16, 35.39], [2.2, 4.4, 34.5], [0.96, 4.15, 33.61], [1.21, 2.91, 32.72], [2.45, 3.16, 31.83], [2.2, 4.4, 30.94], [0.96, 4.16, 30.06], [1.19, 2.92, 29.19], [2.42, 3.17, 28.37], [2.2, 4.3, 27.33], [1.02, 3.64, 26.53], [1.26, 2.67, 40.79], [0.98, 4.05, 40.02], [-1.3, 2.57, 39.77], [-0.03, 2.66, 38.94], [-0.28, 3.9, 38.04], [-1.52, 3.66, 37.16], [-1.27, 2.42, 36.27], [-0.03, 2.67, 35.39], [-0.28, 3.91, 34.5], [-1.52, 3.66, 33.61], [-1.27, 2.42, 32.72], [-0.03, 2.67, 31.83], [-0.28, 3.91, 30.94], [-1.52, 3.66, 30.05], [-1.27, 2.42, 29.19], [-0.1, 2.65, 28.28], [-0.27, 3.9, 27.35], [-1.62, 4.19, 26.69], [-1.21, 2.18, 40.79], [-1.5, 3.55, 40.02], [3.16, 6.03, 39.77], [4.43, 6.13, 38.94], [4.18, 7.37, 38.04], [2.94, 7.13, 37.16], [3.19, 5.89, 36.27], [4.43, 6.14, 35.39], [4.18, 7.37, 34.5], [2.94, 7.13, 33.61], [3.19, 5.89, 32.72], [4.43, 6.14, 31.83], [4.18, 7.37, 30.94], [2.94, 7.12, 30.05], [3.15, 5.88, 29.13], [4.34, 6.12, 28.27], [4.17, 7.37, 27.35], [2.86, 7.59, 26.57], [3.24, 5.65, 40.79], [2.96, 7.02, 40.02], [0.68, 5.54, 39.77], [1.95, 5.64, 38.94], [1.7, 6.88, 38.04], [0.47, 6.63, 37.16], [0.71, 5.39, 36.27], [1.95, 5.64, 35.39], [1.7, 6.88, 34.5], [0.46, 6.63, 33.61], [0.71, 5.39, 32.72], [1.95, 5.64, 31.83], [1.7, 6.88, 30.94], [0.47, 6.63, 30.05], [0.74, 5.4, 29.15], [1.93, 5.64, 28.15], [1.65, 6.97, 27.31], [0.35, 7.08, 26.44], [0.77, 5.15, 40.79], [0.48, 6.53, 40.02], [-1.79, 5.04, 39.77], [-0.52, 5.14, 38.94], [-0.77, 6.38, 38.04], [-2.01, 6.14, 37.16], [-1.76, 4.9, 36.27], [-0.53, 5.14, 35.39], [-0.77, 6.38, 34.5], [-2.01, 6.14, 33.61], [-1.76, 4.9, 32.72], [-0.53, 5.14, 31.83], [-0.77, 6.38, 30.94], [-2.01, 6.13, 30.04], [-1.76, 4.89, 29.15], [-0.43, 5.17, 28.27], [-0.75, 6.4, 27.33], [-1.89, 5.56, 26.7], [-1.71, 4.65, 40.79], [-2.0, 6.03, 40.02], [-4.27, 4.55, 39.77], [-3.0, 4.64, 38.94], [-3.25, 5.89, 38.04], [-4.49, 5.64, 37.16], [-4.24, 4.4, 36.27], [-3.0, 4.65, 35.39], [-3.25, 5.89, 34.5], [-4.49, 5.64, 33.61], [-4.24, 4.4, 32.72], [-3.0, 4.65, 31.83], [-3.25, 5.89, 30.94], [-4.49, 5.64, 30.05], [-4.27, 4.39, 29.16], [-3.08, 4.62, 28.3], [-3.26, 5.84, 27.32], [-4.44, 5.62, 26.4], [2.25, 10.6, 40.79], [-4.47, 5.54, 40.02], [2.67, 8.51, 39.77], [3.93, 8.61, 38.94], [-2.75, 3.41, 38.04], [2.45, 9.6, 37.16], [2.69, 8.36, 36.27], [3.93, 8.61, 35.39], [-2.76, 3.41, 34.5], [2.45, 9.6, 33.61], [2.69, 8.36, 32.72], [3.93, 8.61, 31.83], [-2.76, 3.41, 30.94], [2.44, 9.6, 30.05], [2.7, 8.36, 29.17], [4.0, 8.62, 28.27], [-2.76, 3.4, 27.37], [2.55, 9.15, 26.56], [2.75, 8.12, 40.79], [2.46, 9.5, 40.02], [0.19, 8.02, 39.77], [1.46, 8.11, 38.94], [1.21, 9.35, 38.04], [-0.03, 9.11, 37.16], [0.22, 7.87, 36.27], [1.46, 8.12, 35.39], [1.21, 9.36, 34.5], [-0.03, 9.11, 33.61], [0.22, 7.87, 32.72], [1.46, 8.12, 31.83], [1.21, 9.36, 30.94], [-0.03, 9.11, 30.05], [0.2, 7.86, 29.17], [1.45, 8.1, 28.34], [1.24, 9.26, 27.37], [0.06, 8.71, 26.56], [0.27, 7.63, 40.79], [-0.01, 9.0, 40.02], [-2.29, 7.52, 39.77], [-1.02, 7.62, 38.94], [-1.27, 8.86, 38.04], [-2.51, 8.61, 37.16], [-2.26, 7.37, 36.27], [-1.02, 7.62, 35.39], [-1.27, 8.86, 34.5], [-2.51, 8.61, 33.61], [-2.26, 7.37, 32.72], [-1.02, 7.62, 31.83], [-1.27, 8.86, 30.94], [-2.51, 8.61, 30.05], [-2.27, 7.37, 29.15], [-1.09, 7.6, 28.25], [-1.25, 8.87, 27.35], [-2.61, 9.15, 26.67], [-2.21, 7.13, 40.79], [-2.49, 8.51, 40.02], [-4.77, 7.03, 39.77], [-3.5, 7.12, 38.94], [-3.75, 8.36, 38.04], [1.46, 1.68, 37.16], [-4.74, 6.88, 36.27], [-3.5, 7.13, 35.39], [-3.75, 8.36, 34.5], [1.46, 1.68, 33.61], [-4.74, 6.88, 32.72], [-3.5, 7.13, 31.83], [-3.75, 8.36, 30.94], [1.46, 1.68, 30.06], [-4.71, 6.88, 29.16], [-3.47, 7.14, 28.22], [-3.77, 8.45, 27.41], [1.37, 2.03, 26.62], [-4.68, 6.64, 40.79], [1.47, 1.57, 40.02], [-0.31, 10.49, 39.77], [0.96, 10.59, 38.94], [0.71, 11.83, 38.04], [-0.53, 11.59, 37.16], [-0.28, 10.35, 36.27], [0.96, 10.59, 35.39], [0.71, 11.83, 34.5], [-0.53, 11.59, 33.61], [-0.28, 10.35, 32.72], [0.96, 10.59, 31.83], [0.71, 11.83, 30.94], [-0.52, 11.59, 30.05], [-0.25, 10.36, 29.15], [0.97, 10.59, 28.19], [0.75, 11.92, 27.3], [-0.63, 12.17, 26.68], [-0.22, 10.1, 40.79], [-0.51, 11.48, 40.02], [-2.78, 10.0, 39.77], [-1.52, 10.09, 38.94], [4.68, 4.89, 38.04], [3.44, 4.65, 37.16], [-2.76, 9.85, 36.27], [-1.52, 10.1, 35.39], [4.68, 4.9, 34.5], [3.44, 4.65, 33.61], [-2.76, 9.85, 32.72], [-1.52, 10.1, 31.83], [4.68, 4.9, 30.94], [3.43, 4.65, 30.05], [-2.74, 9.86, 29.18], [-1.42, 10.13, 28.28], [4.68, 4.91, 27.33], [3.56, 4.09, 26.67], [-2.7, 9.61, 40.79], [3.46, 4.54, 40.02]], "largest_force_eV_per_A": 0.175}, "spins_of_the_dangling_bonds": ["from a start with 2 µB on any atom with only two neighbours, and in our DFT code's spheres, the 13 atoms with dangling bonds on C's joining face keep 0.12 to 0.64 µB, of both signs, when it's bare, and next to none in the joined cell, which started with parallel spins", "spin on the dangling bonds of its joining face lowers C's bare slab by 0.07 J/m², once it's relaxed again", "starting the dangling bonds with spin lowers the joined cell by next to nothing"], "notes_on_the_results": {"warnings": ["Alone, the slab of C has states deep in its gap, as a face that isn't fully reconstructed does. Its bare levels, the dipole and the work may therefore be far from a real surface's, and so may the line-up where the crystals hardly bond.", "The joined cell has rearranged, moving an atom of Mg in MgSe₂ by 1.2 Å, and another search could end elsewhere.", "The dangling bonds' spins were started only in the collinear ways that the method names, on structures that were found without them. r²SCAN often favours magnetism too much, and the real face may have none.", "The bare face of C has an atom with only two neighbours. Such an atom's two spins can lie parallel or paired at nearly the same energy, with quite different levels.", "The comparison with measurements had no search of the whole zone, and took every spin–orbit shift from r²SCAN, so it doesn't test how the edges of MgSe₂ are found here."], "why_null": "Values of work_of_separation_J_per_m2 that aren't known to be sound are left out."}, "run_times": ["structure search with the learned potential PET-MAD and D3 (306 atoms): 1,459 s on 16 vCPUs (AMD EPYC).", "r²SCAN+rVV10 potentials and edges of a bulk crystal in our DFT code, 2 runs (2 to 12 atoms): 7 to 12 s each on 16 vCPUs (AMD EPYC, Intel Xeon).", "HSE06 band edges of a bulk crystal in our DFT code, 2 runs (2 to 12 atoms): 4 to 14 s each on 16 vCPUs (AMD EPYC).", "r²SCAN+rVV10 relaxation of a slab in our DFT code, 4 runs (72 to 306 atoms): 40 to 1,554 s each on 16 vCPUs (Intel Xeon).", "r²SCAN+rVV10 single point of a slab in our DFT code, 3 runs (72 to 306 atoms): 29 to 156 s each on 16 vCPUs (AMD EPYC, Intel Xeon).", "r²SCAN+rVV10 single point of a slab, from further starts of its spins, in our DFT code, 6 runs (234 to 306 atoms): 153 to 355 s each on 16 vCPUs (AMD EPYC, Intel Xeon).", "r²SCAN+rVV10 relaxation of a slab, from further starts of its spins, in our DFT code, 3 runs (234 atoms): 1,926 to 2,407 s each on 16 vCPUs (Intel Xeon).", "HSE06 band edges of MgSe₂, at listed points and over the zone, in our DFT code (12 atoms): 19 s on 16 vCPUs (Intel Xeon).", "HSE06 band edges of C, at listed points and over the zone, in our DFT code (2 atoms): 6 s on 16 vCPUs (AMD EPYC)."]}